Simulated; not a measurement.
{"property": "local vibrational modes of a defect", "host": "litharge-type SnO", "formula": "SnO", "defect": "an interstitial H", "symbol": "H_i", "charge": "+1", "space_group_of_the_host": "P4/nmm", "series": ["Local modes of an interstitial atom in litharge-type SnO", "Local modes of H_i in litharge-type SnO, by charge", "Local modes of H_i(+1) across hosts"], "method": "Every value is calculated by DFT, and not measured, in the plane-wave PAW program VASP 6.6.1, and is in the meta-GGA r²SCAN unless it's under another method's name. The cell has 72 sites, on the lattice of r²SCAN in our DFT code, with one mean-value k-point, a cutoff of 500 eV and the PAW files H_GW, O_GW_new and Sn_d. Its charge has a uniform background, and its forces no correction for that. Each run began with a rough one in PBEsol, from neutral atoms, whose mismatch in charge can set off a BRMIX warning there. The form and spin that it starts from were the lowest at this charge in HSE06, in a search of many sites, shapes and spins in our DFT code, on an earlier build, in which this charge is stable for some Fermi levels. That leaves out states whose carrier spreads into the host's bands. Such a search misses a lower form in about 4% of cases. r²SCAN relaxed that start, and moved the light atom (H#1) by ±0.02 Å along three axes. The other force constants began as the perfect supercell's in r²SCAN, with guessed springs for new bonds. Those that a local mode needs were then calculated, by further moves along it, until at least 95% of it lay along calculated moves. That analysis is by our own code. To compare methods, the screened hybrid HSE06 and the GGAs PBEsol and RPBE were each set to relax the defect in that cell, and to move it there along the highest of those modes, up to three (only the highest of a degenerate set), allowing for a small change in their shape. All keep that one lattice. Each method's own would change its values. A stretch's anharmonic levels solve Schrödinger's equation on r²SCAN's curve along that mode alone. That leaves out its coupling to bends, rotation and the neighbours' own motion, which matters most for H between two atoms or in a strong hydrogen bond. There is no dispersion term, spin–orbit coupling, temperature or zero-point expansion of the lattice.", "lab_check": "For modes of H, r²SCAN passed a check against 43 measured lines, mostly stretches, in Si, Ge, III–V and II–VI compounds and oxides. Taking the anharmonic fundamental where one is given, it was 3.3% off on average and 12% at worst, and its changes between defects in one host were 15% off, with the right sign in all 61 that were over 3%. Ten of those stretches have only a harmonic value, which was 5% too high on average. With the same anharmonic shifts, HSE06 was about 4% off (mostly too high), PBEsol 6% (mostly too low) and RPBE 3%. Over both H and heavier atoms, 45 isotope shifts were 4.6% off. Most of the measured lines were read in abstracts, reviews and tables, and no mode in a gap of the host's bands was among them.", "known_error": "In 95 defects in oxides, nitrides and other crystals with wide gaps, a cell of about twice this size changed local modes by 0.5% on average and 2.6% at most, but for one that relaxed otherwise. A 2×2×2 k-mesh changed those of about 120 defects by 0.2% on average and 3% at most. Harder PAW files at 950 eV changed 115 defects' modes by 0.5% on average and 7% at most. Moving every atom changed three defects' by at most 0.2%. A mode near a band's edge can count as local in one cell and not in another, and one can be missed if it's weakly localised, above all in a gap, or if it lies mostly on a displaced neighbour. Under 1,000 cm⁻¹ HSE06's values, which come from its forces, are now and then rough. ", "definitions": "A local mode here lies outside the perfect crystal's phonon bands (over 1% above their top, or in a gap and 2.5% clear of them), and has at least 30% of its kinetic energy on the light atoms and their neighbours. The defect's other atoms may have modes of their own, which are given apart, and only where they were calculated and lie over 2% above the bands. The point group is that of the atoms within about 3 Å of the defect, to 0.05 Å. Modes that it makes degenerate are given as one, at their mean, since the cell's shape and its k-points can split them, and can lower the point group too. Wavenumbers are harmonic unless they're called anharmonic, and are for each element's commonest isotope. Whether a mode shows in infrared absorption or Raman scattering isn't calculated. A light atom's force constants and own wavenumbers are with every other atom held, along its three principal axes, and aren't lines of a spectrum. Its quartiles are those of the wavenumbers among which its kinetic energy along that axis is shared once all atoms move. Inside the host's bands these are rough, since they rest mostly on the perfect crystal's force constants, and are no sharp lines. A small v is a vacancy.", "notes": ["The perfect host's force constants were calculated with the PAW file Sn_d_GW in place of Sn_d.", "In the search r²SCAN preferred a somewhat different structure, so in r²SCAN this one may be metastable."], "structure_in_r²SCAN": {"shape": "One H lies between the sites, with 1 O at 0.99 Å. Of the host's other atoms, these have drawn apart: Sn–O from 2.22 to 3.13 Å.", "point_group": "C1, but within 0.15 Å of Cs", "atoms_Å": {"H#1": "0.000 0.000 0.000", "O#2": "-0.645 0.007 0.747"}, "largest_force_left_eV/Å": 0.006}, "electrons_in_r²SCAN": {"net_spin_μB": 0, "least_gap_within_one_spin_at_the_k_point_eV": 0.98, "energies_of_other_net_spins_above_it_unrelaxed_eV": {"2 μB": 0.93}}, "top_of_the_host's_phonon_bands_in_r²SCAN": "535 cm⁻¹, from the force constants of a perfect cell of 120 sites. Those lack the long-range field of the longest longitudinal optical waves, which may lie higher, or in a gap. Without that field a gap among the optical bands can also close, and a mode in it then isn't listed.", "local_modes": [{"r²SCAN_wavenumber_cm⁻¹": 3273, "degeneracy": 1, "lies": "512% above the host's phonon bands", "motion": "It mainly stretches O#2–H#1.", "shares_of_its_kinetic_energy": {"H#1": 0.94, "O#2": 0.06}, "moves_for_a_longest_of_1": {"H#1": "0.67 -0.01 -0.75", "O#2": "-0.04 0.00 0.05"}, "changes_of_bonds_with_those_moves": {"H#1–O#2": 1.06}, "direction_of_H#1's_move": "42° from the c axis", "isotopes_in_r²SCAN": [{"change": "D in place of H at H#1", "wavenumber_cm⁻¹": 2384, "shift_cm⁻¹": -889.0, "ratio_of_H's_to_D's": 1.373}, {"change": "¹⁸O in place of ¹⁶O at O#2", "wavenumber_cm⁻¹": 3262, "shift_cm⁻¹": -11.0}], "anharmonic_in_r²SCAN": {"fundamental_cm⁻¹": 2984, "change_from_the_harmonic_%": -8.9, "first_overtone_cm⁻¹": 5635, "fundamental_with_D_cm⁻¹": 2234, "ratio_of_H's_to_D's": 1.335, "change_in_O#2–H#1_in_Å_and_energy_in_eV": ["-0.265 2.923", "-0.133 0.478", "0.000 0.000", "0.133 0.230", "0.265 0.647", "0.398 1.019", "0.531 1.275", "0.663 1.420"], "notes": ["Of the terms that are left out, the neighbours' giving way to its mean pull would by itself lower it by roughly 2%."]}, "by_method_cm⁻¹": {"r²SCAN": 3273, "HSE06": 3410, "PBEsol": 3135, "RPBE": 3244}, "methods'_range_as_%_of_their_mean": 8.4}, {"r²SCAN_wavenumber_cm⁻¹": 1035, "degeneracy": 1, "lies": "94% above the host's phonon bands", "motion": "H#1 moves across its bond to O#2: a bend, or wag.", "shares_of_its_kinetic_energy": {"H#1": 0.98}, "moves_for_a_longest_of_1": {"H#1": "0.00 1.00 -0.01"}, "direction_of_H#1's_move": "89° from the c axis", "isotopes_in_r²SCAN": [{"change": "D in place of H at H#1", "wavenumber_cm⁻¹": 740, "shift_cm⁻¹": -295.8, "ratio_of_H's_to_D's": 1.4}], "by_method_cm⁻¹": {"r²SCAN": 1035, "HSE06": 1037, "PBEsol": 983, "RPBE": 994}, "methods'_range_as_%_of_their_mean": 5.3}, {"r²SCAN_wavenumber_cm⁻¹": 802, "degeneracy": 1, "lies": "50% above the host's phonon bands", "motion": "H#1 moves across its bond to O#2: a bend, or wag.", "shares_of_its_kinetic_energy": {"H#1": 0.94, "O#2": 0.04}, "moves_for_a_longest_of_1": {"H#1": "-0.74 0.00 -0.67", "O#2": "0.04 0.00 0.03"}, "direction_of_H#1's_move": "48° from the c axis", "isotopes_in_r²SCAN": [{"change": "D in place of H at H#1", "wavenumber_cm⁻¹": 592, "shift_cm⁻¹": -210.8, "ratio_of_H's_to_D's": 1.356}, {"change": "¹⁸O in place of ¹⁶O at O#2", "wavenumber_cm⁻¹": 800, "shift_cm⁻¹": -1.8}], "by_method_cm⁻¹": {"r²SCAN": 802, "HSE06": 822, "PBEsol": 774, "RPBE": 763}, "methods'_range_as_%_of_their_mean": 7.6}], "light_atoms_in_r²SCAN": [{"atom": "H#1", "neighbours_Å": {"O#2": 0.987}, "principal_axes": [{"axis": "-0.67 0.01 0.75", "force_constant_eV/Å²": 37.3, "own_wavenumber_cm⁻¹": 3174, "quartiles_cm⁻¹": [3270, 3270, 3270]}, {"axis": "0.00 -1.00 0.01", "force_constant_eV/Å²": 3.92, "own_wavenumber_cm⁻¹": 1028, "quartiles_cm⁻¹": [1040, 1040, 1040]}, {"axis": "0.75 0.00 0.67", "force_constant_eV/Å²": 2.27, "own_wavenumber_cm⁻¹": 783, "quartiles_cm⁻¹": [800, 800, 800]}], "harmonic_zero_point_energy_saved_by_D_meV": 88}], "bonds_by_method_Å": {"H#1–O#2": {"r²SCAN": 0.987, "HSE06": 0.98, "PBEsol": 1.002, "RPBE": 0.992}}, "host_crystal": {"primitive_cell_Å": ["3.8079 0.0000 0.0000", "0.0000 3.8079 0.0000", "0.0000 0.0000 4.9387"], "supercell_matrices": {"72 sites": [[-1, 1, -2], [3, 0, 0], [-1, -3, 0]]}}, "run_times": ["r²SCAN relaxation, force constants and local modes, in VASP, in the small cell (73 atoms): 4,575 s on 16 vCPUs (Intel Xeon).", "HSE06 relaxation and displacements, in VASP, in the small cell (73 atoms): 6,505 s on 32 vCPUs (AMD EPYC).", "PBEsol relaxation and displacements, in VASP, in the small cell (73 atoms): 841 s on 16 vCPUs (AMD EPYC).", "RPBE relaxation and displacements, in VASP, in the small cell (73 atoms): 1,015 s on 16 vCPUs (AMD EPYC).", "r²SCAN single point at another spin, in VASP, in the small cell (73 atoms): 377 s on 16 vCPUs (AMD EPYC)."]}